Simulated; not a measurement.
{"series": "Reactions of Ir(cod)Cp in the gas: exchange at Ir–Cp", "what_changes": "the other molecule", "about": "These values are gathered from the members' own records, and the series may have further members that aren't given here. A pair of members is compared in the methods that have both. The methods disagree on it if two put it in opposite orders, each by more than any stated margin, and it's otherwise too close to tell if one is within that margin. Signs are counted likewise. A percentage is null where the mean size is within the margin. Agreement between methods doesn't show that they're right.", "quantities": [{"quantity": "the reaction's enthalpy at 298 K, in kJ/mol", "methods_and_checks": ["Single points in def2-TZVPD in PySCF, on ωB97X-D3(BJ) structures (or in a few cases ωB97X-V's) that the learned potential OrbMol-v2 proposed, with harmonic thermal terms. Each is one reaction of free molecules in the gas, which was listed by rule, and the pair may react faster in another way. Against measurements on small molecules, ωB97M-V missed three of our five marks. Its reaction enthalpies are off by 7 kJ/mol on average (8%) in 27 cases with no transition metal, which passed, and by 20 (24%) in 14 with one, which missed. Its 16 rates of abstraction are off threefold on average, which passed. Its 12 other rates are off twentyfold, and their changes between like cases by 106%, which missed. The worst are its only two of transition metals: Ti(NMe2)4 with NH3 is ten million times too slow, for no known reason, and Fe(CO)4 with H2, which changes spin, 20,000 times too fast. Its 20 activation energies are off by 7 kJ/mol (42%), which missed. In that order CCSD(T), which lacks that Ti case, is off by 6%, 16%, elevenfold, eightfold and 21%. Four more cases have no calculated rate. Nearly all the rates are of silanes and germanes, and none is of Mo, W, Ru, Rh or Ir, nor of an exchange between centres, a silylation, an addition to an oxo or a transfer of O."], "members": [{"member": "Ir(cod)Cp + Al(CH3)3 → Ir(CH3)(cod) + Al(CH3)2Cp (cod is 1,5-cyclooctadiene, C8H12) (Cp is cyclopentadienyl, C5H5)", "note": "Its own record has doubts.", "ωB97M-V": 180.5, "PW6B95-D3(BJ)": 164.2, "PBE0-D3(BJ)": 169.1, "r²SCAN-D4": 157.4}, {"member": "Ir(cod)Cp + AlCl3 → Ir(cod)Cl + AlCpCl2 (cod is 1,5-cyclooctadiene, C8H12) (Cp is cyclopentadienyl, C5H5)", "note": "Its own record has doubts.", "ωB97M-V": 161.5, "PW6B95-D3(BJ)": 141.2, "PBE0-D3(BJ)": 145.5, "r²SCAN-D4": 139.6}, {"member": "Ir(cod)Cp + AlH3 → IrH(cod) + AlH2Cp (cod is 1,5-cyclooctadiene, C8H12) (Cp is cyclopentadienyl, C5H5)", "note": "Its own record has doubts.", "ωB97M-V": 152.8, "PW6B95-D3(BJ)": 135.9, "PBE0-D3(BJ)": 140.3, "r²SCAN-D4": 128.1}, {"member": "Ir(cod)Cp + CH3OH → Ir(CH3O)(cod) + CpH (cod is 1,5-cyclooctadiene, C8H12) (Cp is cyclopentadienyl, C5H5)", "ωB97M-V": 193.4, "PW6B95-D3(BJ)": 185.6, "PBE0-D3(BJ)": 186.5, "r²SCAN-D4": 165.6}, {"member": "Ir(cod)Cp + HCOOH → Ir(HCOO)(cod) + CpH (cod is 1,5-cyclooctadiene, C8H12) (Cp is cyclopentadienyl, C5H5)", "note": "Its own record has doubts.", "ωB97M-V": 90.6, "PBE0-D3(BJ)": 93.3, "r²SCAN-D4": 71.8}, {"member": "Ir(cod)Cp + HCl → Ir(cod)Cl + CpH (cod is 1,5-cyclooctadiene, C8H12) (Cp is cyclopentadienyl, C5H5)", "note": "Its own record has doubts.", "ωB97M-V": 110.4, "PW6B95-D3(BJ)": 100.5, "PBE0-D3(BJ)": 100.7, "r²SCAN-D4": 88.5}, {"member": "Ir(cod)Cp + HI → Ir(cod)I + CpH (cod is 1,5-cyclooctadiene, C8H12) (Cp is cyclopentadienyl, C5H5)", "ωB97M-V": 87.4, "PW6B95-D3(BJ)": 74.5, "PBE0-D3(BJ)": 73.3, "r²SCAN-D4": 65.9}, {"member": "Ir(cod)Cp + N2H4 → Ir(NH2NH)(cod) + CpH (cod is 1,5-cyclooctadiene, C8H12) (Cp is cyclopentadienyl, C5H5)", "ωB97M-V": 149.6, "PW6B95-D3(BJ)": 144.8, "PBE0-D3(BJ)": 143.9, "r²SCAN-D4": 125.4}, {"member": "Ir(cod)Cp + SiH4 → Ir(SiH3)(cod) + CpH (cod is 1,5-cyclooctadiene, C8H12) (Cp is cyclopentadienyl, C5H5)", "note": "Its own record has doubts.", "ωB97M-V": 207.0, "PW6B95-D3(BJ)": 196.5, "PBE0-D3(BJ)": 192.0, "r²SCAN-D4": 185.1}], "agreement": {"margin": 4.0, "all methods": {"on_each_member's_sign": {"agree": 9, "disagree": 0}, "on_each_pair's_order": {"agree": 33, "disagree": 0, "too_close_to_tell": 3}}, "PBE0-D3(BJ) against ωB97M-V": {"on_each_member's_sign": {"agree": 9, "disagree": 0}, "on_each_pair's_order": {"agree": 33, "disagree": 0, "too_close_to_tell": 3}, "mean_difference": -9.84, "mean_absolute_difference_as_percent_of_the_mean_size": 7.1, "mean_absolute_difference_in_changes_between_members_as_percent_of_their_mean_size": 12.8}, "r²SCAN-D4 against ωB97M-V": {"on_each_member's_sign": {"agree": 9, "disagree": 0}, "on_each_pair's_order": {"agree": 34, "disagree": 0, "too_close_to_tell": 2}, "mean_difference": -22.9, "mean_absolute_difference_as_percent_of_the_mean_size": 15.4, "mean_absolute_difference_in_changes_between_members_as_percent_of_their_mean_size": 5.5}, "PW6B95-D3(BJ) against ωB97M-V": {"on_each_member's_sign": {"agree": 8, "disagree": 0}, "on_each_pair's_order": {"agree": 26, "disagree": 0, "too_close_to_tell": 2}, "mean_difference": -12.4, "mean_absolute_difference_as_percent_of_the_mean_size": 8.0, "mean_absolute_difference_in_changes_between_members_as_percent_of_their_mean_size": 13.0}}}, {"quantity": "the enthalpy of the fastest path's highest saddle over the free reactants at 298 K, in kJ/mol", "methods_and_checks": ["Single points in def2-TZVPD in PySCF, on ωB97X-D3(BJ) structures (or in a few cases ωB97X-V's) that the learned potential OrbMol-v2 proposed, with harmonic thermal terms. Each is one reaction of free molecules in the gas, which was listed by rule, and the pair may react faster in another way. Against measurements on small molecules, ωB97M-V missed three of our five marks. Its reaction enthalpies are off by 7 kJ/mol on average (8%) in 27 cases with no transition metal, which passed, and by 20 (24%) in 14 with one, which missed. Its 16 rates of abstraction are off threefold on average, which passed. Its 12 other rates are off twentyfold, and their changes between like cases by 106%, which missed. The worst are its only two of transition metals: Ti(NMe2)4 with NH3 is ten million times too slow, for no known reason, and Fe(CO)4 with H2, which changes spin, 20,000 times too fast. Its 20 activation energies are off by 7 kJ/mol (42%), which missed. In that order CCSD(T), which lacks that Ti case, is off by 6%, 16%, elevenfold, eightfold and 21%. Four more cases have no calculated rate. Nearly all the rates are of silanes and germanes, and none is of Mo, W, Ru, Rh or Ir, nor of an exchange between centres, a silylation, an addition to an oxo or a transfer of O."], "members": [{"member": "Ir(cod)Cp + Al(CH3)3 → Ir(CH3)(cod) + Al(CH3)2Cp (cod is 1,5-cyclooctadiene, C8H12) (Cp is cyclopentadienyl, C5H5)", "note": "Its own record has doubts.", "ωB97M-V": 44.7, "PW6B95-D3(BJ)": 36.2, "PBE0-D3(BJ)": 33.8, "r²SCAN-D4": 20.5}, {"member": "Ir(cod)Cp + AlH3 → IrH(cod) + AlH2Cp (cod is 1,5-cyclooctadiene, C8H12) (Cp is cyclopentadienyl, C5H5)", "note": "Its own record has doubts.", "ωB97M-V": 29.6, "PW6B95-D3(BJ)": 17.3, "PBE0-D3(BJ)": 15.8, "r²SCAN-D4": 9.0}, {"member": "Ir(cod)Cp + CH3OH → Ir(CH3O)(cod) + CpH (cod is 1,5-cyclooctadiene, C8H12) (Cp is cyclopentadienyl, C5H5)", "ωB97M-V": 116.0, "PW6B95-D3(BJ)": 112.7, "PBE0-D3(BJ)": 101.0, "r²SCAN-D4": 73.4}, {"member": "Ir(cod)Cp + HCOOH → Ir(HCOO)(cod) + CpH (cod is 1,5-cyclooctadiene, C8H12) (Cp is cyclopentadienyl, C5H5)", "note": "Its own record has doubts.", "ωB97M-V": 107.2, "PW6B95-D3(BJ)": 101.9, "PBE0-D3(BJ)": 90.0, "r²SCAN-D4": 59.4}, {"member": "Ir(cod)Cp + HI → Ir(cod)I + CpH (cod is 1,5-cyclooctadiene, C8H12) (Cp is cyclopentadienyl, C5H5)", "ωB97M-V": 78.7, "PW6B95-D3(BJ)": 68.5, "PBE0-D3(BJ)": 62.4, "r²SCAN-D4": 56.5}, {"member": "Ir(cod)Cp + N2H4 → Ir(NH2NH)(cod) + CpH (cod is 1,5-cyclooctadiene, C8H12) (Cp is cyclopentadienyl, C5H5)", "ωB97M-V": 136.5, "PW6B95-D3(BJ)": 129.5, "PBE0-D3(BJ)": 114.6, "r²SCAN-D4": 86.0}, {"member": "Ir(cod)Cp + SiH4 → Ir(SiH3)(cod) + CpH (cod is 1,5-cyclooctadiene, C8H12) (Cp is cyclopentadienyl, C5H5)", "note": "Its own record has doubts.", "ωB97M-V": 119.0, "PW6B95-D3(BJ)": 125.4, "PBE0-D3(BJ)": 103.5, "r²SCAN-D4": 102.7}], "agreement": {"margin": 4.0, "all methods": {"on_each_member's_sign": {"agree": 7, "disagree": 0}, "on_each_pair's_order": {"agree": 18, "disagree": 1, "too_close_to_tell": 2}}, "PW6B95-D3(BJ) against ωB97M-V": {"on_each_member's_sign": {"agree": 7, "disagree": 0}, "on_each_pair's_order": {"agree": 20, "disagree": 0, "too_close_to_tell": 1}, "mean_difference": -5.74, "mean_absolute_difference_as_percent_of_the_mean_size": 8.4, "mean_absolute_difference_in_changes_between_members_as_percent_of_their_mean_size": 14.4}, "PBE0-D3(BJ) against ωB97M-V": {"on_each_member's_sign": {"agree": 7, "disagree": 0}, "on_each_pair's_order": {"agree": 20, "disagree": 0, "too_close_to_tell": 1}, "mean_difference": -15.8, "mean_absolute_difference_as_percent_of_the_mean_size": 17.5, "mean_absolute_difference_in_changes_between_members_as_percent_of_their_mean_size": 8.1}, "r²SCAN-D4 against ωB97M-V": {"on_each_member's_sign": {"agree": 7, "disagree": 0}, "on_each_pair's_order": {"agree": 18, "disagree": 1, "too_close_to_tell": 2}, "mean_difference": -32.0, "mean_absolute_difference_as_percent_of_the_mean_size": 35.5, "mean_absolute_difference_in_changes_between_members_as_percent_of_their_mean_size": 35.0}}}]}